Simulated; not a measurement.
{"series": "Pairs of P on a site of C with a defect on a site of C in 4H-SiC, at the charge 0", "what_changes": "the partner", "about": "These values are gathered from the members' own records, and the series may have further members that aren't given here. A pair of members is compared in the methods that have both. The methods disagree on it if two put it in opposite orders, each by more than any stated margin, and it's otherwise too close to tell if one is within that margin. Signs are counted likewise. A percentage is null where the mean size is within the margin. Agreement between methods doesn't show that they're right.", "quantities": [{"quantity": "the relaxation volume, in Å³", "methods_and_checks": ["Plane-wave PAW DFT, from supercells' stresses, with each method on its own lattice. Against measurements, and as a share of their mean size, HSE06 missed the volumes of 12 dopants in Si, Ge, GaAs and diamond by 20% on average, the pressure shifts of 16 levels in Si, Ge, GaAs and InP by 19%, and the traceless dipoles of 6 defects in Si and diamond by 26%, with every clear sign right. Most of those levels' shifts are largely the band's own. No other host was checked, and so no oxide or nitride."], "members": [{"member": "B on a site of C", "HSE06": 16.6, "DD-r²SCAN": 16.7, "r²SCAN": 16.9}, {"member": "Cl on a site of C", "HSE06": 25.8, "DD-r²SCAN": 26.0, "r²SCAN": 26.3}, {"member": "F on a site of C", "HSE06": 16.9, "DD-r²SCAN": 17.1, "r²SCAN": 17.4}, {"member": "N on a site of C", "HSE06": 10.5, "DD-r²SCAN": 10.6, "r²SCAN": 10.7}], "agreement": {"margin": 0.7, "all methods": {"on_each_member's_sign": {"agree": 4, "disagree": 0}, "on_each_pair's_order": {"agree": 5, "disagree": 0, "too_close_to_tell": 1}}, "DD-r²SCAN against HSE06": {"on_each_member's_sign": {"agree": 4, "disagree": 0}, "on_each_pair's_order": {"agree": 5, "disagree": 0, "too_close_to_tell": 1}, "mean_difference": 0.15, "mean_absolute_difference_as_percent_of_the_mean_size": 0.9, "mean_absolute_difference_in_changes_between_members_as_percent_of_their_mean_size": 0.9}, "r²SCAN against HSE06": {"on_each_member's_sign": {"agree": 4, "disagree": 0}, "on_each_pair's_order": {"agree": 5, "disagree": 0, "too_close_to_tell": 1}, "mean_difference": 0.375, "mean_absolute_difference_as_percent_of_the_mean_size": 2.1, "mean_absolute_difference_in_changes_between_members_as_percent_of_their_mean_size": 2.4}}}]}